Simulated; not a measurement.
{"formula": "La2GdSbO7", "space_group": "Imma", "property": "orbital make-up of the electronic states", "method": {"name": "r²SCAN, with Löwdin's projections of the states", "program": "our DFT code", "known_error": "In our tests on 61 crystals, our DFT code and VASP agreed within 0.05 eV on a centre and 1 point on a share nine times in ten, but another choice of orbitals often changes a share by 10 to 60% of itself, and typically moves a centre by 0.1 eV, or by 0.3 for an early metal's d and 0.7 for a metal's p."}, "notes": ["Our DFT code projects the states on free atoms' orbitals, made orthogonal by Löwdin's method, and our own script averages over energy, so counts and shares are approximate.", "A shell's centre is the mean energy of the middle 80% of its filled states, over all its element's atoms, and its marks are the means around their 10% and 90% points. Its count includes its share of the bonds, so a formally empty shell has one too.", "What a shell has below the lowest energy that is counted, as in the 2s bands of N, O and F, is left out, so its count can be short.", "r²SCAN puts Gd's filled 4f states about 3 eV too high, and its empty ones too low.", "Energies are from the valence-band top, and states are counted down to −12 eV, or −17 for Sb 5s. A shell may have gaps between its marks, so its centre is a mean and needn't be a level. Weight in a distant band can pull a mark far out, and the centre too.", "The shares of the highest filled and the lowest empty state are means over any states that are degenerate with them. Those within 0.3 eV can differ, since a flatter band nearby can outweigh that state.", "The rest of the states lies in shells that aren't named, such as most elements' outer s, or in no orbital, as between the atoms. Most metals' empty p shells aren't projected on, so their neighbours' counts and shares take in part of that weight.", "The d shells of La and Gd are wide enough to take in part of the neighbours' states, so their weight in the filled states can be too high.", "The f shell of La is empty in the free atom, so its count is mixed in from other states, and its weight in the filled states depends much on the projection.", "These states are calculated without spin–orbit coupling, which would split Gd 4f and Sb 5p.", "The remaining notes are on the crystal's structure and ground state.", "The gap in r²SCAN is typically 20 to 30% too narrow, by our tests.", "r²SCAN can choose the wrong magnetic order, or give one to a crystal that really has none."], "structure": {"cell": {"a": 7.663, "b": 7.784, "c": 10.943}, "sites": [["La", "4a", 0, 0, 0], ["La", "4c", 0.25, 0.25, 0.25], ["Gd", "4d", 0.25, 0.25, 0.75], ["Sb", "4b", 0, 0, 0.5], ["O", "4e", 0, 0.25, 0.13], ["O", "4e", 0, 0.25, 0.4477], ["O", "4e", 0, 0.25, 0.861], ["O", "16j", 0.1897, 0.0216, 0.6228]], "relaxed_in": "r²SCAN", "starting_structure": "a guess, made by putting other elements into another crystal's structure, and relaxing or resizing it with learned potentials"}, "values": {"filled_shells": {"La 5d": {"electrons_per_atom": 1.1, "centre_eV": -2.38, "lower_mark_eV": -3.7, "upper_mark_eV": -1.2}, "La 4f": {"electrons_per_atom": 0.2, "centre_eV": -1.42, "lower_mark_eV": -2.8, "upper_mark_eV": -0.6}, "Gd 5d": {"electrons_per_atom": 1.2, "centre_eV": -2.36, "lower_mark_eV": -4.2, "upper_mark_eV": -1.1}, "Gd 4f": {"electrons_per_atom": 7.1, "centre_eV": -1.87, "lower_mark_eV": -2.3, "upper_mark_eV": -1.0}, "Sb 5s": {"electrons_per_atom": 0.7, "centre_eV": -7.77, "lower_mark_eV": -9.2, "upper_mark_eV": -5.8}, "Sb 5p": {"electrons_per_atom": 1.1, "centre_eV": -4.4, "lower_mark_eV": -5.8, "upper_mark_eV": -3.1}, "O 2p": {"electrons_per_atom": 4.9, "centre_eV": -1.97, "lower_mark_eV": -4.2, "upper_mark_eV": -0.7}}, "shares_within_0.3_eV_of_the_valence_band_top_percent": {"O 2p": 79, "Gd 4f": 15, "La 5d": 1, "La 4f": 1, "Gd 5d": 1, "the rest": 3}, "shares_within_0.3_eV_of_the_conduction_band_bottom_percent": {"Sb 5s": 32, "O 2p": 23, "La 5d": 12, "Gd 5d": 11, "La 4f": 1, "Gd 4f": 1, "the rest": 19}, "shares_of_the_highest_filled_state_percent": {"O 2p": 84, "Gd 4f": 12, "La 4f": 1, "La 5d": 1, "the rest": 2}, "shares_of_the_lowest_empty_state_percent": {"Sb 5s": 31, "O 2p": 22, "La 5d": 12, "Gd 5d": 11, "the rest": 24}}, "ground_state": {"method": "r²SCAN", "program": "our DFT code", "energy_above_hull_meV_per_atom": 4, "magnetic_order": "antiferromagnetic"}, "run_times": {"this_property": ["Our DFT code, r²SCAN single point with density of states (22 atoms, 5×5×5 k-mesh, 10×10×10 k-mesh for the density of states, spin-polarised): 4.3 min on 16 vCPUs (Intel Xeon)."]}}